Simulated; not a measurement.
{"material": "amorphous Ge₃₂Sb₁₁Te₃₀.₂Se₂₆.₈", "family": "chalcogenide glasses", "design": {"Ge": 32, "As": 0, "Sb": 11, "Si": 0, "Ga": 0, "chalcogens": {"Te": 53, "Se": 47}}, "nominal_atomic_percent": {"Ge": 32, "Sb": 11, "Te": 30.21, "Se": 26.79}, "method": "One small cell of this glass, which a learned potential quenched from the melt. r²SCAN-D3 in the DFT code relaxed the atoms without spin, in a cell whose volume the potential had set, and HSE06 was run on the result. A gap lies between a cell's highest filled and lowest empty levels at Γ. The gap without tail states leaves about four orbitals per hundred atoms out of each band. The formation energy is from the elements' crystals, with no correction. The quench is many orders of magnitude faster than any real melt's, and the glass has no hydrogen or pores, so a deposited film may be denser or lighter. This composition may crystallise or unmix when it is really melted. In tests r²SCAN-D3 lowered the potential's resting cells by 20 to 75 meV/atom, so the potential's structures are approximate.", "check_against_measurements": "None of these values has been checked against measurements.", "atoms_in_the_cell": {"Ge": 26, "Sb": 10, "Se": 22, "Te": 24}, "shows_crystalline_order": false, "formation_energy_ev_per_atom": -0.045, "r2scan_gap_ev": 0.618, "r2scan_gap_without_tail_states_ev": 1.191, "hse06_gap_ev": 0.866, "hse06_gap_without_tail_states_ev": 1.536, "relaxation": {"converged": true, "steps": 29, "energy_change_ev": -3.489, "largest_force_left_ev_per_angstrom": 0.066}, "structure_from_the_learned_potential": {"cubic_cell_side_angstrom": 13.69, "positions_angstrom": {"Ge": [[7.469, 6.118, 0.287], [13.467, 11.345, 13.611], [8.246, 13.291, 13.549], [10.426, 6.944, 11.025], [3.778, 9.571, 7.877], [3.854, 3.982, 5.6], [11.276, 4.434, 7.065], [7.204, 5.151, 11.715], [8.703, 3.131, 12.207], [9.427, 12.886, 10.282], [2.695, 11.065, 2.685], [3.522, 6.913, 11.873], [0.919, 12.003, 9.917], [11.404, 7.76, 7.413], [10.764, 1.538, 1.573], [5.896, 10.541, 4.453], [8.704, 8.11, 3.729], [6.322, 12.005, 7.894], [0.739, 1.514, 12.036], [0.569, 0.851, 4.946], [6.866, 2.4, 7.379], [7.311, 5.339, 5.167], [6.286, 2.283, 3.504], [5.709, 11.37, 11.19], [0.72, 5.041, 12.943], [8.947, 10.052, 6.415]], "Sb": [[1.456, 6.928, 5.896], [11.144, 5.494, 0.592], [4.198, 13.332, 13.642], [0.525, 1.294, 7.62], [4.61, 3.689, 0.312], [0.581, 8.166, 9.583], [11.835, 12.063, 3.081], [3.357, 1.084, 8.287], [13.535, 4.067, 3.785], [5.563, 7.737, 1.406]], "Se": [[7.146, 8.58, 5.781], [6.39, 1.117, 13.342], [5.361, 4.674, 3.648], [10.412, 9.74, 4.601], [4.845, 1.691, 5.574], [0.186, 4.59, 6.414], [2.441, 13.688, 10.69], [10.783, 4.51, 11.876], [13.552, 8.849, 6.981], [13.19, 3.534, 0.67], [11.972, 6.057, 8.994], [9.328, 7.573, 0.05], [10.037, 9.446, 8.429], [10.0, 0.732, 12.338], [1.877, 2.441, 3.715], [8.13, 12.288, 6.36], [10.587, 6.402, 5.677], [5.433, 8.313, 12.546], [2.456, 10.115, 10.028], [2.7, 1.835, 0.099], [6.119, 9.889, 9.056], [0.053, 12.433, 7.782]], "Te": [[9.068, 3.111, 9.159], [8.142, 10.951, 12.343], [11.911, 9.864, 1.37], [8.904, 13.308, 2.37], [8.62, 3.882, 1.372], [2.213, 10.407, 0.158], [13.111, 7.283, 12.795], [1.174, 3.857, 10.681], [0.779, 11.854, 4.399], [10.647, 1.006, 8.512], [13.254, 0.021, 1.054], [6.684, 0.014, 9.843], [3.906, 12.299, 6.879], [11.812, 1.854, 4.338], [4.754, 4.379, 11.188], [7.296, 9.962, 2.104], [2.76, 5.9, 0.764], [8.052, 6.517, 9.73], [8.427, 2.812, 5.169], [4.403, 13.051, 2.746], [3.66, 9.007, 4.001], [5.81, 4.927, 7.44], [2.73, 6.689, 8.421], [12.456, 11.327, 11.208]]}}, "structure_relaxed_by_dft": {"cubic_cell_side_angstrom": 13.69, "positions_angstrom": {"Ge": [[7.242, 5.975, 0.252], [13.421, 11.253, 0.067], [8.322, 13.059, 13.47], [10.156, 7.33, 11.204], [3.822, 9.563, 7.771], [4.311, 4.54, 5.685], [11.939, 4.403, 7.39], [7.155, 5.163, 11.577], [8.699, 3.199, 11.823], [9.403, 12.746, 10.103], [2.647, 11.126, 2.879], [3.239, 6.85, 11.879], [1.019, 12.03, 9.77], [11.637, 7.709, 7.384], [10.731, 1.358, 1.59], [5.734, 10.32, 4.595], [8.413, 7.989, 3.541], [6.299, 12.203, 7.861], [0.94, 1.227, 12.164], [1.025, 1.025, 4.466], [6.922, 2.476, 7.613], [8.035, 5.005, 4.233], [5.959, 2.372, 3.551], [5.56, 11.406, 11.116], [0.662, 4.944, 13.283], [8.858, 9.879, 6.299]], "Sb": [[1.954, 5.804, 5.506], [10.944, 5.853, 0.63], [4.34, 13.234, 0.012], [0.533, 1.379, 7.257], [4.764, 4.09, 0.532], [0.822, 8.042, 9.377], [11.699, 11.944, 3.269], [3.323, 1.346, 8.045], [12.797, 4.246, 3.21], [5.453, 7.653, 1.33]], "Se": [[7.083, 8.34, 5.776], [6.529, 1.006, 13.348], [5.507, 4.986, 3.585], [10.301, 9.438, 4.491], [4.06, 2.199, 5.294], [0.913, 4.293, 7.303], [2.531, 0.061, 10.484], [10.622, 4.846, 11.894], [0.044, 8.769, 6.99], [12.862, 3.401, 0.74], [12.026, 6.212, 9.174], [9.145, 7.675, 0.044], [10.097, 9.381, 8.231], [10.092, 0.25, 12.2], [1.587, 3.861, 3.639], [8.158, 12.159, 6.312], [11.128, 6.141, 5.711], [5.108, 8.343, 12.524], [2.513, 10.117, 9.905], [2.771, 1.59, 0.196], [6.138, 10.049, 8.929], [13.547, 12.427, 7.806]], "Te": [[9.152, 3.299, 9.034], [7.815, 10.739, 12.453], [11.785, 9.81, 1.457], [8.933, 13.108, 2.36], [8.485, 4.019, 1.655], [2.202, 10.466, 0.346], [13.181, 7.282, 12.995], [0.91, 3.712, 11.031], [0.812, 11.828, 4.61], [10.587, 0.981, 8.574], [13.141, 13.547, 1.306], [6.7, 0.043, 9.937], [3.929, 12.61, 6.788], [11.88, 1.704, 4.235], [4.636, 4.431, 11.346], [7.031, 9.972, 2.22], [2.74, 6.0, 0.881], [7.878, 6.983, 9.906], [8.193, 2.379, 5.168], [4.596, 12.932, 2.836], [3.454, 8.927, 4.053], [6.007, 5.017, 7.549], [3.292, 6.939, 8.539], [12.723, 11.262, 11.265]]}}, "run_times": ["a learned potential's quench at 0.5 K/ps in LAMMPS, 4 melts to a run, 4 runs (399 to 400 atoms): 5,291 to 7,070 s each on 4 vCPUs (AMD EPYC).", "a learned potential's quench of 6 small cells in LAMMPS (78 atoms): 232 s on 4 vCPUs (AMD EPYC).", "r²SCAN-D3 relaxation, 6 runs (78 to 82 atoms): 100 to 365 s each on 16 vCPUs (AMD EPYC, Intel Xeon).", "r²SCAN-D3 single point, 6 runs (78 to 82 atoms): 10 to 20 s each on 16 vCPUs (AMD EPYC, Intel Xeon).", "HSE06 single point, 6 runs (78 to 82 atoms): 27 to 51 s each on 16 vCPUs (AMD EPYC, Intel Xeon)."]}